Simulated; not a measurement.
{"series": "O replaced by 2 Cl, on bare wurtzite ZnO(10-10)", "what_changes": "the coverage", "about": "These values are gathered from the members' own records, and the series may have further members that aren't given here. A pair of members is compared in the methods that have both. The methods disagree on it if two put it in opposite orders, each by more than any stated margin, and it's otherwise too close to tell if one is within that margin. Signs are counted likewise. A percentage is null where the mean size is within the margin. Agreement between methods doesn't show that they're right.", "quantities": [{"quantity": "the mean energy of O(surface) + 2 HCl(g) → 2 Cl(surface) + H₂O(g), in eV", "methods_and_checks": ["r²SCAN+rVV10, on the lowest structures that a search on learned potentials and DFT's relaxations found. A mean or a change counts from the starting surface. RPBE, rev-vdW-DF2 and HSE06 are single points on the r²SCAN+rVV10 structures and lattice, and of those only rev-vdW-DF2 has dispersion. The cell keeps the untreated lattice, so a modified layer can be strained. Energies have no zero-point, thermal or spin–orbit terms, and none is a barrier. These values haven't been checked against measurements."], "members": [{"member": "0.7 per nm², or 1/8 for each (1×1) cell of the unreconstructed face", "note": "The added atoms lie on the surface, and break none of its back bonds.", "r²SCAN+rVV10": -2.52, "RPBE": -1.85, "rev-vdW-DF2": -2.25, "HSE06": -2.28}, {"member": "1.5 per nm², or 1/4 for each (1×1) cell of the unreconstructed face", "note": "The added atoms lie on the surface, and break none of its back bonds.", "r²SCAN+rVV10": -2.53, "RPBE": -1.85, "rev-vdW-DF2": -2.25, "HSE06": -2.29}, {"member": "3.0 per nm², or 1/2 for each (1×1) cell of the unreconstructed face", "note": "Back bonds broken in the cell, besides those of the atoms that were exchanged: 2. Added atoms that lie beneath a neighbour: 0. Atoms other than H, N, O, S and halogens that lie over 1.2 Å from the starting places that they best match: 2 Zn (up to 5.4 Å; 2 lifted by over 1.5 Å, and at most 1.8). New bonds among the surface's own atoms: 4 Zn–O.", "r²SCAN+rVV10": -2.59, "RPBE": -1.94, "rev-vdW-DF2": -2.32, "HSE06": -2.37}, {"member": "4.5 per nm², or 3/4 for each (1×1) cell of the unreconstructed face", "note": "Back bonds broken in the cell, besides those of the atoms that were exchanged: 1. Added atoms that lie beneath a neighbour: 1. Atoms other than H, N, O, S and halogens that lie over 1.2 Å from the starting places that they best match: 3 Zn (up to 4.9 Å; 3 lifted by over 1.5 Å, and at most 2.3). New bonds among the surface's own atoms: 3 Zn–O.", "r²SCAN+rVV10": -2.38, "RPBE": -1.75, "rev-vdW-DF2": -2.15, "HSE06": -2.18}, {"member": "6.0 per nm², or 1 for each (1×1) cell of the unreconstructed face", "note": "Back bonds broken in the cell, besides those of the atoms that were exchanged: 0. Added atoms that lie beneath a neighbour: 0. Atoms other than H, N, O, S and halogens that lie over 1.2 Å from the starting places that they best match: 4 Zn (up to 4.0 Å; 4 lifted by over 1.5 Å, and at most 2.3). New bonds among the surface's own atoms: 4 Zn–O.", "r²SCAN+rVV10": -2.35, "RPBE": -1.64, "rev-vdW-DF2": -2.11, "HSE06": -2.11}], "agreement": {"margin": 0.03, "all methods": {"on_each_member's_sign": {"agree": 5, "disagree": 0}, "on_each_pair's_order": {"agree": 8, "disagree": 0, "too_close_to_tell": 2}}, "RPBE against r²SCAN+rVV10": {"on_each_member's_sign": {"agree": 5, "disagree": 0}, "on_each_pair's_order": {"agree": 8, "disagree": 0, "too_close_to_tell": 2}, "mean_difference": 0.668, "mean_absolute_difference_as_percent_of_the_mean_size": 27.0, "mean_absolute_difference_in_changes_between_members_as_percent_of_their_mean_size": 30.2}, "rev-vdW-DF2 against r²SCAN+rVV10": {"on_each_member's_sign": {"agree": 5, "disagree": 0}, "on_each_pair's_order": {"agree": 8, "disagree": 0, "too_close_to_tell": 2}, "mean_difference": 0.258, "mean_absolute_difference_as_percent_of_the_mean_size": 10.4, "mean_absolute_difference_in_changes_between_members_as_percent_of_their_mean_size": 20.6}, "HSE06 against r²SCAN+rVV10": {"on_each_member's_sign": {"agree": 5, "disagree": 0}, "on_each_pair's_order": {"agree": 8, "disagree": 0, "too_close_to_tell": 2}, "mean_difference": 0.228, "mean_absolute_difference_as_percent_of_the_mean_size": 9.2, "mean_absolute_difference_in_changes_between_members_as_percent_of_their_mean_size": 15.9}}}, {"quantity": "the rise of the vacuum level over the slab's inside, in eV", "methods_and_checks": [{"for": ["0.7 per nm², or 1/8 for each (1×1) cell of the unreconstructed face", "1.5 per nm², or 1/4 for each (1×1) cell of the unreconstructed face"], "about": "r²SCAN+rVV10, on the lowest structures that a search on learned potentials and DFT's relaxations found. A mean or a change counts from the starting surface. RPBE, rev-vdW-DF2 and HSE06 are single points on the r²SCAN+rVV10 structures and lattice, and of those only rev-vdW-DF2 has dispersion. The cell keeps the untreated lattice, so a modified layer can be strained. Energies have no zero-point, thermal or spin–orbit terms, and none is a barrier. These values haven't been checked against measurements."}, {"for": ["3.0 per nm², or 1/2 for each (1×1) cell of the unreconstructed face", "4.5 per nm², or 3/4 for each (1×1) cell of the unreconstructed face", "6.0 per nm², or 1 for each (1×1) cell of the unreconstructed face"], "about": "r²SCAN+rVV10, on the lowest structures that a search on learned potentials and DFT's relaxations found. A mean or a change counts from the starting surface. RPBE, rev-vdW-DF2 and HSE06 are single points on the r²SCAN+rVV10 structures and lattice, and of those only rev-vdW-DF2 has dispersion. The cell keeps the untreated lattice, so a modified layer can be strained. Energies have no zero-point, thermal or spin–orbit terms, and none is a barrier. These values haven't been checked against measurements. A rebuilt layer's shift of levels depends on the structure that its search ended in, which all the methods share. In 76 such layers a second search moved it by a mean 22% (0.24 eV) in r²SCAN+rVV10, and by up to 2 eV, with a change of sign. It moved 78 plain overlayers' shifts by a mean 4%, and seven of those by 0.05 to 0.5 eV."}], "members": [{"member": "0.7 per nm², or 1/8 for each (1×1) cell of the unreconstructed face", "r²SCAN+rVV10": 0.3, "RPBE": 0.3, "rev-vdW-DF2": 0.27, "HSE06": 0.33}, {"member": "1.5 per nm², or 1/4 for each (1×1) cell of the unreconstructed face", "r²SCAN+rVV10": 0.55, "RPBE": 0.56, "rev-vdW-DF2": 0.49, "HSE06": 0.62}, {"member": "3.0 per nm², or 1/2 for each (1×1) cell of the unreconstructed face", "r²SCAN+rVV10": 0.45, "RPBE": 0.5, "rev-vdW-DF2": 0.39, "HSE06": 0.54}, {"member": "4.5 per nm², or 3/4 for each (1×1) cell of the unreconstructed face", "r²SCAN+rVV10": 0.69, "RPBE": 0.74, "rev-vdW-DF2": 0.61, "HSE06": 0.81}, {"member": "6.0 per nm², or 1 for each (1×1) cell of the unreconstructed face", "r²SCAN+rVV10": 1.32, "RPBE": 1.33, "rev-vdW-DF2": 1.18, "HSE06": 1.46}], "agreement": {"margin": 0.03, "all methods": {"on_each_member's_sign": {"agree": 5, "disagree": 0}, "on_each_pair's_order": {"agree": 10, "disagree": 0}}, "RPBE against r²SCAN+rVV10": {"on_each_member's_sign": {"agree": 5, "disagree": 0}, "on_each_pair's_order": {"agree": 10, "disagree": 0}, "mean_difference": 0.024, "mean_absolute_difference_as_percent_of_the_mean_size": 3.6, "mean_absolute_difference_in_changes_between_members_as_percent_of_their_mean_size": 6.1}, "rev-vdW-DF2 against r²SCAN+rVV10": {"on_each_member's_sign": {"agree": 5, "disagree": 0}, "on_each_pair's_order": {"agree": 10, "disagree": 0}, "mean_difference": -0.074, "mean_absolute_difference_as_percent_of_the_mean_size": 11.2, "mean_absolute_difference_in_changes_between_members_as_percent_of_their_mean_size": 10.5}, "HSE06 against r²SCAN+rVV10": {"on_each_member's_sign": {"agree": 5, "disagree": 0}, "on_each_pair's_order": {"agree": 10, "disagree": 0}, "mean_difference": 0.09, "mean_absolute_difference_as_percent_of_the_mean_size": 13.6, "mean_absolute_difference_in_changes_between_members_as_percent_of_their_mean_size": 11.8}}}, {"quantity": "the energy to take off ZnCl₂(g), in eV", "methods_and_checks": ["r²SCAN+rVV10. Each value is one local removal from the lowest structure that a search found, with ligands from within 5 Å. What stays behind was only relaxed, so a value is an upper bound, and can jump by several eV between members with the atom that was within reach and how well its hole heals. All the methods share those structures, so their agreement doesn't make such a jump a trend in etching. None has been checked against a measurement. RPBE, rev-vdW-DF2 and HSE06 are single points on the r²SCAN+rVV10 structures and lattice, and of those only rev-vdW-DF2 has dispersion. The cell keeps the untreated lattice, so a modified layer can be strained. Energies have no zero-point, thermal or spin–orbit terms, and none is a barrier."], "members": [{"member": "0.7 per nm², or 1/8 for each (1×1) cell of the unreconstructed face", "note": "Bonds cut: 2 Zn–O and 3 Zn–Cl. It had 2 of its 2 ligands already.", "r²SCAN+rVV10": 3.92, "RPBE": 1.74, "rev-vdW-DF2": 3.16, "HSE06": 2.99}, {"member": "1.5 per nm², or 1/4 for each (1×1) cell of the unreconstructed face", "note": "Bonds cut: 2 Zn–O and 3 Zn–Cl. It had 2 of its 2 ligands already.", "r²SCAN+rVV10": 3.94, "RPBE": 1.77, "rev-vdW-DF2": 3.19, "HSE06": 2.99}, {"member": "3.0 per nm², or 1/2 for each (1×1) cell of the unreconstructed face", "note": "Bonds cut: 2 Zn–O and 3 Zn–Cl. It had 2 of its 2 ligands already.", "r²SCAN+rVV10": 2.8, "RPBE": 1.22, "rev-vdW-DF2": 2.29, "HSE06": 2.01}, {"member": "4.5 per nm², or 3/4 for each (1×1) cell of the unreconstructed face", "note": "Bonds cut: 1 Zn–O and 2 Zn–Cl. It had 2 of its 2 ligands already.", "r²SCAN+rVV10": 2.61, "RPBE": 0.94, "rev-vdW-DF2": 2.09, "HSE06": 1.79}, {"member": "6.0 per nm², or 1 for each (1×1) cell of the unreconstructed face", "note": "Bonds cut: 1 Zn–O and 3 Zn–Cl. It had 2 of its 2 ligands already.", "r²SCAN+rVV10": 2.76, "RPBE": 1.11, "rev-vdW-DF2": 2.29, "HSE06": 1.92}], "agreement": {"margin": 0.03, "all methods": {"on_each_member's_sign": {"agree": 5, "disagree": 0}, "on_each_pair's_order": {"agree": 8, "disagree": 0, "too_close_to_tell": 2}}, "RPBE against r²SCAN+rVV10": {"on_each_member's_sign": {"agree": 5, "disagree": 0}, "on_each_pair's_order": {"agree": 9, "disagree": 0, "too_close_to_tell": 1}, "mean_difference": -1.85, "mean_absolute_difference_as_percent_of_the_mean_size": 57.7, "mean_absolute_difference_in_changes_between_members_as_percent_of_their_mean_size": 45.0}, "rev-vdW-DF2 against r²SCAN+rVV10": {"on_each_member's_sign": {"agree": 5, "disagree": 0}, "on_each_pair's_order": {"agree": 8, "disagree": 0, "too_close_to_tell": 2}, "mean_difference": -0.602, "mean_absolute_difference_as_percent_of_the_mean_size": 18.8, "mean_absolute_difference_in_changes_between_members_as_percent_of_their_mean_size": 21.5}, "HSE06 against r²SCAN+rVV10": {"on_each_member's_sign": {"agree": 5, "disagree": 0}, "on_each_pair's_order": {"agree": 9, "disagree": 0, "too_close_to_tell": 1}, "mean_difference": -0.866, "mean_absolute_difference_as_percent_of_the_mean_size": 27.0, "mean_absolute_difference_in_changes_between_members_as_percent_of_their_mean_size": 11.3}}}]}